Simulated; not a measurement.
{"material": "P6₃/m Si₃N₄(10-10) on P-3m1 MgBe₂N₂(0001)", "family": "junctions of semiconductors and insulators", "design": {"substrate": "MgBe2N2", "film": "Si3N4", "fit": 1}, "method": "One abrupt interface between two stoichiometric slabs in vacuum, at 0 K, with the film strained to the substrate. Indices are on the axes of each space group's standard setting. Each crystal was relaxed beforehand in r²SCAN+rVV10 in VASP. The learned potential PET-MAD ranked its faces and endings, and with D3 chose the arrangement, and but for magnetic metals and some other magnets set the film's thinning and inner displacements and each slab's far face, which DFT holds as they are. r²SCAN+rVV10 in our DFT code (PAW, 480 eV, dipole correction) relaxed up to 6 Å on each side of the interface, and the same atoms of each slab alone, for up to three pairs of endings. The values are those of the pair with the highest work of separation less the cost of its two cuts, which is the potential's less what the bare slabs gain in DFT. Band edges are those of the unstrained bulk crystals in HSE06, plus any spin–orbit shift from r²SCAN in VASP, lined up by the atoms' potentials in each slab's middle, and followed to the interface along any field there.", "check_against_measurements": {"summary": "The valence offsets were compared with published measurements on 103 pairs, whatever face was measured, and the conduction offsets on 40, many of them derived from measured gaps. They were 0.91 and 0.93 eV off (root mean square). Half of the valence offsets were within 0.38 eV, but 19 missed by over 1 eV, and the worst by 3.9 eV. Sorted afterwards, those with a face that is said to be made neutral by a partly filled plane, or with a warning of a field, did no better than predicting no change, and those with a gap of over 6 eV were about 1.2 eV off. The work and the dipole are unchecked. About a fifth of the library was added after this comparison: most of its magnets, ordered alloys and semimetals, every crystal of over 24 atoms, and those with Pr, Nd or a noble gas.", "properties": {"valence offset": {"bar": "missed, with a mean error in a change of 0.92 eV, against a bar of 0.35 and 1.76 for predicting no change", "least_change_taken_as_resolved": "0.95 eV"}, "conduction offset": {"bar": "missed, with a mean error in a change of 0.70 eV, against a bar of 0.35 and 1.42 for predicting no change", "least_change_taken_as_resolved": "0.95 eV"}}}, "warnings": ["Nothing tests how far the two crystals would react in time, or whether this interface could be grown. Other faces, endings or oxygen contents can give very different values."], "caution": "Some of these results are doubtful; see the notes after them.", "substrate": {"formula": "MgBe2N2", "space_group": "P-3m1", "lattice_lengths_A": [2.937, 2.937, 5.053], "face": "(0001)", "cells_in_the_ending": 1, "outer_planes_before_relaxing": "Be, N at 0.5 Å, Mg at 1.9 Å", "on_the_relaxed_bare_face": "each element's outermost atom lies at a depth of 0.0 Å for Be, 0.3 Å for N and 1.8 Å for Mg", "hse06_gap_eV": 5.43, "r2scan_rvv10_gap_without_spin_orbit_coupling_eV": 4.77, "spin_orbit_coupling_included": false, "bare_ionisation_energy_eV": 5.26, "bare_electron_affinity_eV": -0.16}, "film": {"formula": "Si3N4", "space_group": "P6_3/m", "lattice_lengths_A": [7.597, 7.597, 2.903], "face": "(10-10)", "cells_in_the_ending": 1, "outer_planes_before_relaxing": "Si, N₃ at 0.6 Å, Si at 1.1 Å, Si at 1.5 Å", "on_the_relaxed_bare_face": "each element's outermost atom lies at a depth of 0.0 Å for N and 0.4 Å for Si", "note": "The lattice lengths are the unstrained crystal's, and the bare levels the strained film's.", "hse06_gap_eV": 5.79, "r2scan_rvv10_gap_without_spin_orbit_coupling_eV": 4.97, "spin_orbit_coupling_included": false, "bare_ionisation_energy_eV": 7.86, "bare_electron_affinity_eV": 2.07}, "fit": "2 cells of Si₃N₄(10-10) on 6 of MgBe₂N₂(0001), with [0001] along [11-20], in 44.8 Å² and 204 atoms; the film is strained by +1.2% and +0.4% in the plane and −0.5% along its normal", "values": {"valence_offset_eV": -0.99, "conduction_offset_eV": -0.63, "work_of_separation_J_per_m2": 2.67, "shortest_distance_across_A": 1.73, "interface_dipole_eV": 1.61, "alignment": "staggered (type II), with the lower conduction edge in Si₃N₄ and the higher valence edge in MgBe₂N₂"}, "standard_errors": {}, "definitions": {"valence_offset_eV": "The film's valence edge less the substrate's.", "conduction_offset_eV": "The film's conduction edge less the substrate's.", "work_of_separation_J_per_m2": "The energy to part the interface into two relaxed slabs, with the film still strained.", "shortest_distance_across_A": "The shortest distance between an atom of the substrate and one of the film.", "interface_dipole_eV": "How far joining raises the film's levels against the substrate's, from where a common vacuum level puts them."}, "search": ["the learned potential PET-MAD, with D3's dispersion, relaxed 32 placings, and has a work of separation of 2.88 J/m² for this one", "MgBe₂N₂ ends, before relaxing and in one cell of its face, in Be, N at 0.5 Å, Mg at 1.9 Å", "Si₃N₄ ends, before relaxing and in one cell of its face, in Si, N₃ at 0.6 Å, Si at 1.1 Å, Si at 1.5 Å"], "other_endings": [], "bonding": "shortest distance across 1.73 Å (Si–N, the film's atom first); contacts within 1.17 times their covalent radii and 0.7 Å of both atoms' shortest: Si–N 4.5 per nm² at 1.73 Å, N–Be 8.9 per nm² at 1.74–1.92 Å, Si–Be 8.9 per nm² at 2.28–2.42 Å", "structure": {"cell_A": [[2.937, 0.0, 0.0], [0.0, 15.262, 0.0], [0.0, 0.0, 51.2]], "symbols": "Be N Mg N Be Be N Mg N Be Be N Mg N Be Be N Mg N Be Be N Mg N Be Be N Mg N Be Be N Mg N Be Be N Mg N Be Be N Mg N Be Be N Mg N Be Be N Mg N Be Be N Mg N Be Be N Mg N Be Be N Mg N Be Be N Mg N Be Be N Mg N Be Be N Mg N Be Be N Mg N Be Be N Mg N Be Be N Mg N Be Be N Mg N Be Be N Mg N Be Be N Mg N Be Be N Mg N Be Si N N N Si Si N N Si Si N N N Si Si N N N Si Si N N Si Si N N N Si Si N N N Si Si N N Si Si N N N Si Si N N N Si Si N N Si Si N N N Si Si N N N Si Si N N Si Si N N N Si Si N N N Si Si N N Si Si N N N Si", "substrate_atoms": 120, "positions_from_the_learned_potential_A": [[1.47, 0.85, 6.52], [0.0, 1.7, 6.87], [0.01, 0.0, 8.31], [1.47, 0.85, 9.72], [0.0, 1.7, 10.19], [1.47, 0.85, 11.48], [-0.0, 1.7, 11.96], [0.0, 0.0, 13.35], [1.47, 0.85, 14.75], [-0.0, 1.7, 15.23], [1.47, 0.85, 16.53], [-0.0, 1.7, 17.01], [0.0, 0.0, 18.41], [1.47, 0.85, 19.8], [-0.0, 1.7, 20.28], [1.45, 0.84, 21.59], [2.91, 1.68, 22.06], [2.85, 15.22, 23.5], [1.21, 0.86, 25.05], [2.72, 1.93, 25.32], [0.0, 3.39, 6.52], [1.47, 4.24, 6.87], [1.47, 2.55, 8.31], [0.0, 3.39, 9.72], [1.47, 4.24, 10.19], [-0.0, 3.39, 11.48], [1.47, 4.24, 11.96], [1.47, 2.54, 13.35], [-0.0, 3.39, 14.75], [1.47, 4.24, 15.23], [-0.0, 3.39, 16.53], [1.47, 4.24, 17.01], [1.47, 2.54, 18.41], [-0.0, 3.39, 19.8], [1.47, 4.24, 20.28], [2.92, 3.4, 21.56], [1.46, 4.24, 22.0], [1.4, 2.63, 23.42], [2.91, 3.38, 24.71], [1.72, 4.28, 25.48], [1.47, 5.94, 6.52], [0.0, 6.78, 6.87], [0.01, 5.09, 8.31], [1.47, 5.94, 9.72], [0.0, 6.78, 10.19], [1.47, 5.94, 11.48], [-0.0, 6.78, 11.96], [-0.0, 5.09, 13.35], [1.47, 5.94, 14.75], [-0.0, 6.78, 15.23], [1.47, 5.94, 16.53], [-0.0, 6.78, 17.01], [-0.0, 5.09, 18.41], [1.47, 5.94, 19.8], [-0.0, 6.78, 20.28], [1.48, 5.94, 21.58], [0.03, 6.79, 22.06], [0.07, 5.04, 23.45], [1.66, 5.92, 24.8], [0.23, 6.5, 25.39], [0.0, 8.48, 6.52], [1.47, 9.33, 6.87], [1.47, 7.63, 8.31], [0.0, 8.48, 9.72], [1.47, 9.33, 10.19], [-0.0, 8.48, 11.48], [1.47, 9.33, 11.96], [1.47, 7.63, 13.35], [-0.0, 8.48, 14.75], [1.47, 9.33, 15.23], [-0.0, 8.48, 16.53], [1.47, 9.33, 17.01], [1.47, 7.63, 18.41], [-0.0, 8.48, 19.8], [1.47, 9.33, 20.28], [0.02, 8.47, 21.59], [1.49, 9.31, 22.06], [1.56, 7.59, 23.5], [0.26, 8.5, 25.05], [1.69, 9.56, 25.32], [1.47, 11.02, 6.52], [0.0, 11.87, 6.87], [0.01, 10.18, 8.31], [1.47, 11.02, 9.72], [0.0, 11.87, 10.19], [1.47, 11.02, 11.48], [-0.0, 11.87, 11.96], [-0.0, 10.17, 13.35], [1.47, 11.02, 14.75], [-0.0, 11.87, 15.23], [1.47, 11.02, 16.53], [-0.0, 11.87, 17.01], [-0.0, 10.17, 18.41], [1.47, 11.02, 19.8], [-0.0, 11.87, 20.28], [1.49, 11.03, 21.56], [0.0, 11.87, 22.0], [0.07, 10.26, 23.42], [1.5, 11.01, 24.7], [2.68, 11.91, 25.48], [0.0, 13.57, 6.52], [1.47, 14.41, 6.87], [1.47, 12.72, 8.31], [0.0, 13.57, 9.72], [1.47, 14.42, 10.19], [-0.0, 13.57, 11.48], [1.47, 14.41, 11.96], [1.47, 12.72, 13.35], [-0.0, 13.57, 14.75], [1.47, 14.41, 15.23], [-0.0, 13.57, 16.53], [1.47, 14.41, 17.01], [1.47, 12.72, 18.41], [-0.0, 13.57, 19.8], [1.47, 14.41, 20.28], [2.92, 13.57, 21.58], [1.44, 14.42, 22.06], [1.4, 12.67, 23.45], [2.74, 13.55, 24.8], [1.24, 14.13, 25.39], [2.2, 8.07, 44.48], [0.73, 4.48, 44.68], [0.73, 7.29, 44.56], [2.2, 2.07, 44.36], [0.73, 3.02, 43.98], [0.73, 5.71, 43.63], [2.2, 5.98, 42.68], [0.73, 3.04, 42.22], [2.2, 3.1, 41.29], [2.2, 6.1, 40.94], [0.73, 6.93, 40.5], [2.2, 1.68, 40.29], [2.2, 4.5, 40.27], [0.73, 0.89, 39.81], [2.2, 4.29, 38.55], [0.73, 8.32, 38.09], [0.73, 3.49, 38.05], [2.2, 5.89, 37.86], [0.73, 6.72, 37.42], [0.73, 2.07, 37.05], [2.2, 2.1, 36.11], [0.73, 6.9, 35.69], [2.2, 6.92, 34.75], [2.2, 2.27, 34.38], [0.73, 3.1, 33.94], [2.2, 5.5, 33.75], [2.2, 0.68, 33.72], [0.73, 4.7, 33.26], [2.2, 8.11, 32.0], [0.7, 4.51, 31.53], [0.72, 7.31, 31.49], [2.23, 2.08, 31.34], [0.77, 2.9, 30.9], [0.64, 5.9, 30.49], [2.09, 5.94, 29.53], [0.83, 3.01, 29.18], [2.31, 3.11, 28.23], [1.94, 5.9, 27.81], [0.45, 6.77, 27.25], [2.54, 1.63, 27.23], [1.95, 4.37, 27.16], [1.09, 0.8, 26.79], [2.2, 0.44, 44.48], [0.73, 12.11, 44.68], [0.73, 14.92, 44.56], [2.2, 9.7, 44.36], [0.73, 10.65, 43.98], [0.73, 13.34, 43.63], [2.2, 13.61, 42.68], [0.73, 10.67, 42.22], [2.2, 10.73, 41.29], [2.2, 13.73, 40.94], [0.73, 14.56, 40.5], [2.2, 9.31, 40.29], [2.2, 12.13, 40.27], [0.73, 8.52, 39.81], [2.2, 11.92, 38.55], [0.73, 0.69, 38.09], [0.73, 11.12, 38.05], [2.2, 13.52, 37.86], [0.73, 14.35, 37.42], [0.73, 9.7, 37.05], [2.2, 9.73, 36.11], [0.73, 14.53, 35.69], [2.2, 14.56, 34.75], [2.2, 9.9, 34.38], [0.73, 10.74, 33.94], [2.2, 13.13, 33.75], [2.2, 8.31, 33.72], [0.73, 12.33, 33.26], [2.2, 0.48, 32.0], [0.77, 12.14, 31.53], [0.75, 14.94, 31.49], [2.17, 9.71, 31.35], [0.7, 10.53, 30.9], [0.82, 13.53, 30.5], [2.31, 13.57, 29.53], [0.64, 10.64, 29.17], [2.1, 10.74, 28.23], [2.46, 13.53, 27.81], [1.02, 14.4, 27.25], [1.87, 9.26, 27.23], [2.45, 12.0, 27.16], [0.39, 8.43, 26.79]], "relaxed_positions_A": [[1.47, 0.85, 6.52], [0.0, 1.7, 6.87], [0.01, 0.0, 8.31], [1.47, 0.85, 9.72], [0.0, 1.7, 10.19], [1.47, 0.85, 11.48], [0.0, 1.7, 11.96], [0.0, 0.0, 13.35], [1.47, 0.85, 14.75], [0.0, 1.7, 15.23], [1.47, 0.85, 16.53], [0.0, 1.7, 17.01], [0.0, 0.0, 18.41], [1.47, 0.85, 19.8], [0.0, 1.7, 20.28], [1.45, 0.84, 21.6], [2.92, 1.68, 22.08], [2.87, 15.21, 23.5], [1.23, 0.88, 25.1], [2.74, 1.93, 25.32], [0.0, 3.39, 6.52], [1.47, 4.24, 6.87], [1.47, 2.55, 8.31], [0.0, 3.39, 9.72], [1.47, 4.24, 10.19], [0.0, 3.39, 11.48], [1.47, 4.24, 11.96], [1.47, 2.54, 13.35], [0.0, 3.39, 14.75], [1.47, 4.24, 15.23], [0.0, 3.39, 16.53], [1.47, 4.24, 17.01], [1.47, 2.54, 18.41], [0.0, 3.39, 19.8], [1.47, 4.24, 20.28], [2.93, 3.4, 21.56], [1.47, 4.24, 22.02], [1.42, 2.64, 23.42], [2.94, 3.39, 24.75], [1.67, 4.25, 25.48], [1.47, 5.94, 6.52], [0.0, 6.78, 6.87], [0.01, 5.09, 8.31], [1.47, 5.94, 9.72], [0.0, 6.78, 10.19], [1.47, 5.94, 11.48], [0.0, 6.78, 11.96], [0.0, 5.09, 13.35], [1.47, 5.94, 14.75], [0.0, 6.78, 15.23], [1.47, 5.94, 16.53], [0.0, 6.78, 17.01], [0.0, 5.09, 18.41], [1.47, 5.94, 19.8], [0.0, 6.78, 20.28], [1.48, 5.93, 21.58], [0.03, 6.79, 22.07], [0.06, 5.05, 23.46], [1.65, 5.92, 24.83], [0.21, 6.49, 25.4], [0.0, 8.48, 6.52], [1.47, 9.33, 6.87], [1.47, 7.63, 8.31], [0.0, 8.48, 9.72], [1.47, 9.33, 10.19], [0.0, 8.48, 11.48], [1.47, 9.33, 11.96], [1.47, 7.63, 13.35], [0.0, 8.48, 14.75], [1.47, 9.33, 15.23], [0.0, 8.48, 16.53], [1.47, 9.33, 17.01], [1.47, 7.63, 18.41], [0.0, 8.48, 19.8], [1.47, 9.33, 20.28], [0.02, 8.47, 21.6], [1.49, 9.31, 22.08], [1.54, 7.58, 23.5], [0.24, 8.51, 25.1], [1.67, 9.56, 25.32], [1.47, 11.02, 6.52], [0.0, 11.87, 6.87], [0.01, 10.18, 8.31], [1.47, 11.02, 9.72], [0.0, 11.87, 10.19], [1.47, 11.02, 11.48], [0.0, 11.87, 11.96], [0.0, 10.17, 13.35], [1.47, 11.02, 14.75], [0.0, 11.87, 15.23], [1.47, 11.02, 16.53], [0.0, 11.87, 17.01], [0.0, 10.17, 18.41], [1.47, 11.02, 19.8], [0.0, 11.87, 20.28], [1.48, 11.03, 21.56], [-0.0, 11.88, 22.02], [0.05, 10.27, 23.42], [1.47, 11.02, 24.75], [2.74, 11.88, 25.48], [0.0, 13.57, 6.52], [1.47, 14.41, 6.87], [1.47, 12.72, 8.31], [0.0, 13.57, 9.72], [1.47, 14.42, 10.19], [0.0, 13.57, 11.48], [1.47, 14.41, 11.96], [1.47, 12.72, 13.35], [0.0, 13.57, 14.75], [1.47, 14.41, 15.23], [0.0, 13.57, 16.53], [1.47, 14.41, 17.01], [1.47, 12.72, 18.41], [0.0, 13.57, 19.8], [1.47, 14.41, 20.28], [2.92, 13.57, 21.58], [1.44, 14.42, 22.07], [1.41, 12.68, 23.46], [2.76, 13.56, 24.83], [1.26, 14.12, 25.4], [2.2, 8.07, 44.52], [0.73, 4.47, 44.73], [0.73, 7.28, 44.61], [2.2, 2.06, 44.41], [0.73, 3.01, 44.02], [0.73, 5.7, 43.67], [2.2, 5.97, 42.72], [0.73, 3.03, 42.27], [2.2, 3.09, 41.34], [2.2, 6.09, 40.99], [0.73, 6.92, 40.55], [2.2, 1.68, 40.34], [2.2, 4.49, 40.32], [0.73, 0.88, 39.85], [2.2, 4.29, 38.59], [0.73, 8.31, 38.13], [0.73, 3.48, 38.1], [2.2, 5.88, 37.9], [0.73, 6.71, 37.46], [0.73, 2.06, 37.1], [2.2, 2.09, 36.16], [0.73, 6.89, 35.74], [2.2, 6.92, 34.8], [2.2, 2.27, 34.43], [0.73, 3.1, 33.99], [2.2, 5.5, 33.8], [2.2, 0.67, 33.76], [0.73, 4.69, 33.3], [2.2, 8.1, 32.04], [0.7, 4.5, 31.58], [0.72, 7.3, 31.54], [2.23, 2.07, 31.4], [0.76, 2.89, 30.94], [0.65, 5.88, 30.53], [2.1, 5.93, 29.57], [0.83, 3.01, 29.22], [2.31, 3.11, 28.26], [1.94, 5.9, 27.83], [0.44, 6.77, 27.29], [2.55, 1.62, 27.28], [1.93, 4.36, 27.2], [1.1, 0.81, 26.83], [2.2, 0.43, 44.52], [0.73, 12.1, 44.73], [0.73, 14.91, 44.61], [2.2, 9.69, 44.41], [0.73, 10.64, 44.02], [0.73, 13.33, 43.67], [2.2, 13.61, 42.72], [0.73, 10.66, 42.27], [2.2, 10.72, 41.34], [2.2, 13.72, 40.99], [0.73, 14.55, 40.55], [2.2, 9.31, 40.34], [2.2, 12.12, 40.32], [0.73, 8.51, 39.85], [2.2, 11.92, 38.59], [0.73, 0.68, 38.13], [0.73, 11.11, 38.1], [2.2, 13.51, 37.9], [0.73, 14.35, 37.46], [0.73, 9.69, 37.1], [2.2, 9.73, 36.16], [0.73, 14.52, 35.74], [2.2, 14.55, 34.8], [2.2, 9.9, 34.43], [0.73, 10.73, 33.99], [2.2, 13.13, 33.8], [2.2, 8.3, 33.76], [0.73, 12.33, 33.3], [2.2, 0.47, 32.04], [0.77, 12.13, 31.58], [0.75, 14.93, 31.54], [2.17, 9.7, 31.4], [0.7, 10.52, 30.94], [0.82, 13.52, 30.53], [2.31, 13.56, 29.57], [0.64, 10.64, 29.22], [2.1, 10.74, 28.26], [2.47, 13.53, 27.83], [1.03, 14.4, 27.29], [1.85, 9.26, 27.28], [2.48, 11.99, 27.2], [0.37, 8.44, 26.83]], "largest_force_eV_per_A": 0.026}, "notes_on_the_results": {"warnings": ["Alone, the slab of Si₃N₄ has states deep in its gap, as a face that isn't fully reconstructed does. Its bare levels, the dipole and the work may therefore be far from a real surface's, and so may the line-up where the crystals hardly bond."]}, "run_times": ["structure search with the learned potential PET-MAD and D3 (204 atoms): 572 s on 16 vCPUs (AMD EPYC).", "r²SCAN+rVV10 potentials and edges of a bulk crystal in our DFT code, 2 runs (5 to 14 atoms): 4 to 7 s each on 16 vCPUs (AMD EPYC).", "HSE06 band edges of a bulk crystal in our DFT code, 2 runs (5 to 14 atoms): 5 to 12 s each on 16 vCPUs (AMD EPYC).", "r²SCAN+rVV10 relaxation of a slab in our DFT code, 3 runs (84 to 204 atoms): 76 to 504 s each on 16 vCPUs (Intel Xeon).", "r²SCAN+rVV10 single point of a slab in our DFT code, 3 runs (84 to 204 atoms): 41 to 160 s each on 16 vCPUs (Intel Xeon)."]}